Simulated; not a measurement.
{"property": "binding of a point defect to a dislocation", "host": "Mo", "host_structure": "bcc", "dislocation": "1/2⟨111⟩ edge dislocation", "burgers_vector": "1/2⟨111⟩, 2.71 Å long", "line": "⟨112⟩", "glide_plane": "{110}", "defect": "Cu in place of Mo", "series": ["Substitutes for Mo, and its vacancy, at the 1/2⟨111⟩ edge dislocation in Mo, by defect", "Cu in place of Mo at the dislocations of Mo, by dislocation", "Substitutional Cu at the 1/2⟨111⟩ edge dislocation in bcc elements, by host"], "definition": "The defect's energy in the perfect crystal less that at its best place found at the core, each over the same cell without it, so that a positive value means attraction. The defect is defined by the atoms added and removed, and may take any shape.", "cell": "A periodic cell of 609 atoms, 7.7 Å long along the line, has two straight dislocations of opposite sign. Each lies 24 Å from the nearest other, and the cell was strained to cancel its mean normal stresses across the line, which leaves shear stresses of up to 0.1 GPa. One dislocation takes the defect.", "method": "Plane-wave PAW DFT in our DFT code, at 0 K, with no vibrations or spin–orbit coupling. Every run has a cutoff of 330 eV (the middle of its fade, and below the program's default for many elements) and Gaussian smearing of 0.25 eV. PBEsol relaxed the structures, at its own lattice. The values in r²SCAN and RPBE are single points on those, scaled to each one's own volume. Each supercell's energy follows our DFT code's search for lower electronic states, magnetic ones included. The reference is a perfect supercell of 216 atoms with the same length along the line. Forces are under 0.02 eV/Å, with the atoms over 11 Å across the line from the defect held, on a 1×1×2 k-mesh that is shifted by a quarter step. Half-shifted meshes of 2×2×8 and 3×3×8 in the two cells, run from the same moments with no new search, change PBEsol's binding by +0.12 eV, which is added to each method's value. They also decide between places within 0.08 eV.", "search": "At the core the learned potential PET-MAD made 48 relaxations, from unlike sites and from random leaps. DFT relaxed 6 structures: the lowest of those and some sites picked for their strain or bonding. The perfect crystal was searched likewise, with 1 in DFT.", "known_errors": "This kind of calculation narrowly missed its check against measurements. r²SCAN gave 9 of 13 bindings within a factor of 1.5 (median error 18%), while H in Al, N in Fe, O in Ta and Ag in Al were 36 to 70% too weak. Differences between like cases had 13 of 16 signs right, but a median error of 53%, where 50% was allowed. That covers only the hosts Al, Fe, Ni, Cu, Ag, Ta and W. In a test with embedded-atom potentials, this cell bound a vacancy 6% more strongly in W and 2% more strongly in Fe than a cell over twice as wide. In 5 DFT repeats, a line at least half as long again changed the binding by 0.015 eV (3%) on average. In 11 random cases, a search twice as wide and from another seed changed none by over 0.03 eV (3%). On nine bindings in Al, Cu, Mo and W, eight of them in smaller cells, r²SCAN in VASP differed by 0.012 eV (2%) on average, and by at most 0.035 eV (9%). On 27 in Al, Nb and Ta it differed by 0.029 eV (4%) on average, and most for Fe, whose moments differed too: by 0.12 eV (14%) in Ta, and by 0.23 eV in Nb, where our DFT code found no binding. In 58 tests of r²SCAN, PBEsol and RPBE on small cells, these settings gave forces within 0.5% of those at 600 eV with the default cores.", "binding_energy_eV": {"PBEsol": 1.16, "r²SCAN": 1.23, "RPBE": 1.05}, "agreement": "All find attraction. They span 0.18 eV, or 16% of their mean size.", "by_place": {"about": "PBEsol's binding at each unlike place that it relaxed, on the relaxations' mesh, plus the finer meshes' change of the best place's binding. So the other rows can be 0.1 eV off.", "columns": ["x from the core's middle (Å)", "y", "the clean site's volume (% over the crystal's)", "nearest atoms", "binding (eV)"], "rows": [[-0.2, -0.7, -3.3, "12 Mo at 2.45–2.97 Å", 1.16], [0.7, -0.7, -3.4, "12 Mo at 2.45–2.99 Å", 1.13], [-1.9, -0.7, -2.7, "12 Mo at 2.45–3.06 Å", 0.94], [0.6, 1.8, 15.5, "10 Mo at 2.57–3.06 Å", 0.36], [-0.2, -2.9, -4.9, "14 Mo at 2.60–3.11 Å", 0.28], [-4.7, -13.9, 0.0, "14 Mo at 2.72–3.11 Å", -0.03, "between the dislocations"]]}, "structures_in_PBEsol": {"about": "Of the main states. Atoms are given in Å from the guest, with z along the line, and at the core y normal to {110}. The crystal's nearest neighbours are 2.71 Å apart. A Löwdin charge depends on its basis, and suits only a comparison of the two places.", "clean_core": {"atoms_unlike_the_crystal's_by_common_neighbour_analysis_in_7.67_ang_of_line": {"other": 12}}, "at_the_core": {"ang_from_the_core's_middle": 0.7, "side": "the extra half-plane's (compressed)", "clean_site's_Voronoi_volume_percent_over_the_crystal's": -3.3, "nearest_atoms": "12 Mo at 2.45–2.97 Å", "ang_off_its_site": 0.09, "host_atoms_that_moved_over_0.3_bonds": 0, "Lowdin_charge_e": 0.62, "moment_added_to_the_cell_muB": 0.0, "atoms": ["Cu 0.00 0.00 0.00", "Mo -2.44 0.24 -0.08", "Mo 2.44 0.23 0.10", "Mo 0.87 -2.14 -1.27", "Mo -0.87 -2.13 1.28", "Mo -0.80 0.10 -2.59", "Mo 0.81 0.10 2.60", "Mo 0.57 2.37 1.27", "Mo -0.61 2.37 -1.26", "Mo 1.61 0.13 -2.42", "Mo -1.61 0.14 2.44", "Mo -1.70 -2.07 -1.26", "Mo 1.70 -2.08 1.27", "Mo 2.70 2.51 -1.22", "Mo -2.72 2.52 1.23"]}, "in_the_perfect_crystal": {"nearest_atoms": "14 Mo at 2.72–3.08 Å", "ang_off_its_site": 0.0, "host_atoms_that_moved_over_0.3_bonds": 0, "Lowdin_charge_e": 0.59, "moment_added_to_the_cell_muB": 0.0, "atoms": ["Cu 0.00 0.00 0.00", "Mo 0.91 -2.22 -1.29", "Mo -0.91 2.23 1.29", "Mo 2.73 0.00 0.01", "Mo -0.91 0.00 -2.57", "Mo 0.91 0.00 2.58", "Mo -2.73 0.01 -0.01", "Mo -0.91 -2.23 1.29", "Mo 0.91 2.24 -1.29", "Mo 1.78 0.01 -2.51", "Mo -1.78 0.00 2.51", "Mo 1.77 -2.17 1.26", "Mo -1.78 -2.17 -1.26", "Mo 1.78 2.18 1.26", "Mo -1.78 2.18 -1.26"]}}, "run_times": ["PBEsol relaxation of the host alone in the dipole's cell, with a search for lower electronic states, in our DFT code (609 atoms): 185 s on one H200.", "a search of a defect's sites and shapes, with the learned potential PET-MAD, 2 runs (216 to 609 atoms): 55 to 196 s each on 16 vCPUs (AMD EPYC).", "PBEsol relaxation of the defect in the dipole's cell, with a search for lower electronic states, in our DFT code, 6 runs (609 atoms): 170 to 188 s each on one H200.", "PBEsol single point of the host alone in the dipole's cell, on a finer mesh, in our DFT code (609 atoms): 98 s on one H100.", "PBEsol single point of the defect in the dipole's cell, on a finer mesh, in our DFT code, 2 runs (609 atoms): 85 to 86 s each on one H200.", "r²SCAN single point of the defect in the dipole's cell, with a search for lower electronic states, in our DFT code (609 atoms): 358 s on one H200.", "r²SCAN single point of the host alone in the dipole's cell, with a search for lower electronic states, in our DFT code (609 atoms): 339 s on one H100.", "RPBE single point of the defect in the dipole's cell, with a search for lower electronic states, in our DFT code (609 atoms): 155 s on one H200.", "RPBE single point of the host alone in the dipole's cell, with a search for lower electronic states, in our DFT code (609 atoms): 151 s on one H200.", "PBEsol relaxation of the host alone in the perfect supercell, with a search for lower electronic states, in our DFT code (216 atoms): 730 s on 16 vCPUs (AMD EPYC).", "PBEsol relaxation of the defect in the perfect supercell, with a search for lower electronic states, in our DFT code (216 atoms): 826 s on 16 vCPUs (AMD EPYC).", "PBEsol single point of the host alone in the perfect supercell, on a finer mesh, in our DFT code (216 atoms): 25 s on one H200.", "PBEsol single point of the defect in the perfect supercell, on a finer mesh, in our DFT code (216 atoms): 27 s on one H200.", "r²SCAN single point of the defect in the perfect supercell, with a search for lower electronic states, in our DFT code (216 atoms): 1,298 s on 16 vCPUs (AMD EPYC).", "r²SCAN single point of the host alone in the perfect supercell, with a search for lower electronic states, in our DFT code (216 atoms): 1,361 s on 16 vCPUs (AMD EPYC).", "RPBE single point of the defect in the perfect supercell, with a search for lower electronic states, in our DFT code (216 atoms): 1,241 s on 16 vCPUs (AMD EPYC).", "RPBE single point of the host alone in the perfect supercell, with a search for lower electronic states, in our DFT code (216 atoms): 723 s on 16 vCPUs (AMD EPYC)."]}